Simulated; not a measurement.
{"formula": "Fe6GaGe", "space_group": "P4/mmm", "property": "plasma frequency and Fermi velocity", "method": {"name": "r²SCAN", "program": "The DFT code and BoltzTraP2 26.3.1", "known_error": "In our tests on 28 metals, its plasma frequencies missed the measured ones by 13% in the median and were mostly too high, most of all in the magnets Fe and FeSn, at 1.7 and 2.6 times the measured."}, "notes": ["BoltzTraP2 interpolated the bands from 495 irreducible k-points. The sums over the Fermi surface are at 300 K, without spin–orbit coupling. The plasma frequency is Drude's, unscreened. All electrons are taken to have one mean free path λ, which isn't calculated. Correlations that make electrons heavier are left out.", "These are the figures of the magnetic order that is given, and can change much with that order.", "The remaining notes are on the crystal's structure and ground state.", "r²SCAN can give a metal moments that are too large, or that the real one lacks, and can choose the wrong order."], "caution": "The crystal's structure or ground state is in some doubt; see the notes after the results.", "values": {"plasma_frequency_eV": 4.25, "rms_fermi_velocity_1e5_m_per_s": 4.27, "resistivity_times_mean_free_path_1e-16_ohm_m2": 12.8, "lowest_plasma_frequency_eV": 4.17, "highest_plasma_frequency_eV": 4.29, "resistivity_times_mean_free_path_along_best_axis_1e-16_ohm_m2": 12.4, "resistivity_times_mean_free_path_along_worst_axis_1e-16_ohm_m2": 13.6, "spin_polarisation_of_current_percent": 62}, "structure": {"cell": {"a": 3.649, "c": 7.276}, "sites": [["Fe", "1a", 0, 0, 0], ["Fe", "1b", 0, 0, 0.5], ["Fe", "4i", 0, 0.5, 0.2503], ["Ga", "1c", 0.5, 0.5, 0], ["Ge", "1d", 0.5, 0.5, 0.5]], "relaxed_in": "r²SCAN", "starting_structure": "a guess, made by putting other elements into another crystal's structure, and relaxing or resizing it with learned potentials"}, "ground_state": {"method": "r²SCAN", "program": "dft", "energy_above_hull_meV_per_atom": 0, "magnetic_order": "ferromagnetic"}, "notes_on_the_results": {"notes": ["The plasma frequency is 4.29 eV in the ab plane and 4.17 along c, with a root mean square of 4.25.", "The resistivity times λ is 12.4 × 10⁻¹⁶ Ω m² in the ab plane and 13.6 along c, with a harmonic mean of 12.8.", "The mean plasma frequency is 3.83 eV for the majority spin and 1.85 eV for the minority spin, which add in squares. In these sums the two spins have 0.28 and 0.18 states per eV and atom, with root-mean-square velocities of 4.96 and 2.94 × 10⁵ m/s. With one relaxation time, the current's spin polarisation is 62%, in favour of the majority spin.", "The remaining notes are on the crystal's structure and ground state.", "Learned potentials relaxed some other structures of this formula and put them higher, and DFT didn't calculate them, so one may still be lower."]}, "run_times": {"this_property": ["r²SCAN single point with band energies, 5 runs (8 atoms, 968 k-points, spin-polarised): from 11 s (bands at 90 k-points) to 22 s (bands at 495 k-points) on 16 vCPUs (AMD EPYC), summing to 82 s.", "BoltzTraP2, band interpolation and Boltzmann transport, 3 runs (8 atoms, 9 bands): from 11 s (90 irreducible k-points) to 11 s (495 irreducible k-points) on 4 vCPUs (AMD EPYC), summing to 33 s.", "Together these used 24 vCPU-minutes."]}}